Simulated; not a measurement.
{"series": "Ge at the Σ5 (310)[001] symmetric tilt boundary of fcc metals", "what_changes": "the host", "about": "These values are gathered from the members' own records, and the series may have further members that aren't given here. A pair of members is compared in the methods that have both. The methods disagree on it if two put it in opposite orders, each by more than any stated margin, and it's otherwise too close to tell if one is within that margin. Signs are counted likewise. A percentage is null where the mean size is within the margin. Agreement between methods doesn't show that they're right.", "quantities": [{"quantity": "segregation energy, in eV: the guest's lowest form at the boundary less its lowest in the bulk, so negative where it's bound", "methods_and_checks": ["r²SCAN relaxations, from a learned potential's search, with the other methods as single points on those structures, scaled to their own lattices. They're at 0 K, with one guest in a small periodic cell. In our tests on 14 cases in metals, twice the area moved the lowest segregation energy by 0.04 eV on average (6% of the mean size, and at most 0.20 eV), and the change in the work of separation by 0.05 eV on average (5% of the mean size, and at most 0.39 eV). Harder searches on other potentials found a form over 0.05 eV lower, in the bulk or at the boundary, in none of 40 random cases, and on the faces in 1 of 40. This sort missed its lab check, of segregation energies in metals. Differences between guests' enthalpies in one metal were off by 0.43 eV, or 139% of their measured size. The median of three of our higher-energy boundaries stood for a polycrystal. Ours is the lowest site's energy at 0 K, while a measurement is made hot, and averages over many sites."], "members": [{"member": "Cu", "r²SCAN": -0.39, "PBEsol": -0.38, "RPBE": -0.33}, {"member": "Rh", "r²SCAN": -0.62, "PBEsol": -0.67, "RPBE": -0.59}, {"member": "Ir", "r²SCAN": -0.86, "PBEsol": -0.87, "RPBE": -0.79}], "agreement": {"margin": 0.05, "all methods": {"on_each_member's_sign": {"agree": 3, "disagree": 0}, "on_each_pair's_order": {"agree": 3, "disagree": 0}}, "PBEsol against r²SCAN": {"on_each_member's_sign": {"agree": 3, "disagree": 0}, "on_each_pair's_order": {"agree": 3, "disagree": 0}, "mean_difference": -0.0167, "mean_absolute_difference_as_percent_of_the_mean_size": 3.7, "mean_absolute_difference_in_changes_between_members_as_percent_of_their_mean_size": 12.8}, "RPBE against r²SCAN": {"on_each_member's_sign": {"agree": 3, "disagree": 0}, "on_each_pair's_order": {"agree": 3, "disagree": 0}, "mean_difference": 0.0533, "mean_absolute_difference_as_percent_of_the_mean_size": 8.6, "mean_absolute_difference_in_changes_between_members_as_percent_of_their_mean_size": 8.5}}}, {"quantity": "change in the ideal work of separation, in eV for each guest, when the boundary is parted into two free faces, with the guest in its lowest form on or just under either face", "methods_and_checks": ["r²SCAN relaxations, from a learned potential's search, with the other methods as single points on those structures, scaled to their own lattices. They're at 0 K, with one guest in a small periodic cell. In our tests on 14 cases in metals, twice the area moved the lowest segregation energy by 0.04 eV on average (6% of the mean size, and at most 0.20 eV), and the change in the work of separation by 0.05 eV on average (5% of the mean size, and at most 0.39 eV). Harder searches on other potentials found a form over 0.05 eV lower, in the bulk or at the boundary, in none of 40 random cases, and on the faces in 1 of 40. This sort passed its lab check, of the sign of a guest's effect on cohesion in metals. Most of those measurements are loose, and the size of the change is unchecked."], "members": [{"member": "Cu", "r²SCAN": -0.6, "PBEsol": -0.53, "RPBE": -0.44}, {"member": "Rh", "r²SCAN": -0.99, "PBEsol": -1.0, "RPBE": -0.84}, {"member": "Ir", "r²SCAN": -1.81, "PBEsol": -1.74, "RPBE": -1.69}], "agreement": {"margin": 0.05, "all methods": {"on_each_member's_sign": {"agree": 3, "disagree": 0}, "on_each_pair's_order": {"agree": 3, "disagree": 0}}, "PBEsol against r²SCAN": {"on_each_member's_sign": {"agree": 3, "disagree": 0}, "on_each_pair's_order": {"agree": 3, "disagree": 0}, "mean_difference": 0.0433, "mean_absolute_difference_as_percent_of_the_mean_size": 4.4, "mean_absolute_difference_in_changes_between_members_as_percent_of_their_mean_size": 6.6}, "RPBE against r²SCAN": {"on_each_member's_sign": {"agree": 3, "disagree": 0}, "on_each_pair's_order": {"agree": 3, "disagree": 0}, "mean_difference": 0.143, "mean_absolute_difference_as_percent_of_the_mean_size": 12.6, "mean_absolute_difference_in_changes_between_members_as_percent_of_their_mean_size": 3.3}}}]}